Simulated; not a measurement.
{"series": "Single impacts of Cl at 5 eV on bare faces of the class: metal, along the normal, aimed at a point 0.1 Å from the highest atom of the first element in the host's formula", "what_changes": "the material or face, and with it the cell", "about": "These values are gathered from the members' own records, and the series may have further members that aren't given here. A pair of members is compared in the methods that have both. The methods disagree on it if two put it in opposite orders, each by more than any stated margin, and it's otherwise too close to tell if one is within that margin. Signs are counted likewise. A percentage is null where the mean size is within the margin. Agreement between methods doesn't show that they're right.", "quantities": [{"quantity": "the share of its energy that the projectile takes away, in %", "methods_and_checks": ["Each value is from one trajectory of a neutral atom into a slab at rest, by Born–Oppenheimer dynamics in VASP in the functional that is named. It hasn't been checked against measurements. The periodic cells are small, which can change what leaves and the damage. Such cells were tested against much larger ones with Ar, on a learned potential. Where either cell lost an atom off its top, both lost as many in about 70%. The counts of broken bonds differed by 28% of their mean. Bonds are judged by distance."], "members": [{"member": "bare Cu(111)", "note": "In r²SCAN: The Cl stays, and once relaxed lies 1.9 Å above the host's top, bonded to 3 Cu (2.39 Å). Nothing leaves within 319 fs. Once relaxed, the slab's remaining atoms are within 0.2 Å of their places, and no bond between them is broken or new. Its own record lists a doubt.", "r²SCAN": 0.0}, {"member": "bare Mo(110)", "note": "In r²SCAN: The Cl is reflected, but lacks 0.22 eV along the normal to get away, and so would fall back and probably bond, which wasn't followed. Nothing else leaves within 157 fs. No bond is left broken or new. Its own record lists a doubt.", "r²SCAN": 0.0}, {"member": "bare Ru(0001)", "note": "In r²SCAN: The Cl stays, and once relaxed lies 2.0 Å above the host's top, bonded to 3 Ru (2.49 to 2.52 Å). Nothing leaves within 409 fs. Once relaxed, the slab's remaining atoms are within 0.1 Å of their places, and no bond between them is broken or new.", "r²SCAN": 0.0}, {"member": "bare W(110)", "note": "In r²SCAN: The Cl is reflected, and keeps 2.40 eV (48.0% of its energy). Nothing else leaves within 131 fs. No bond is left broken or new.", "r²SCAN": 48.0}]}, {"quantity": "the projectile's greatest depth beneath the host's highest atom, in Å", "methods_and_checks": ["Each value is from one trajectory of a neutral atom into a slab at rest, by Born–Oppenheimer dynamics in VASP in the functional that is named. It hasn't been checked against measurements."], "members": [{"member": "bare Cu(111)", "note": "Its own record lists a doubt.", "r²SCAN": -1.49}, {"member": "bare Mo(110)", "note": "Its own record lists a doubt.", "r²SCAN": -1.66}, {"member": "bare Ru(0001)", "r²SCAN": -1.61}, {"member": "bare W(110)", "r²SCAN": -1.69}]}, {"quantity": "the greatest kinetic energy of any of the slab's atoms, in eV", "methods_and_checks": ["Each value is from one trajectory of a neutral atom into a slab at rest, by Born–Oppenheimer dynamics in VASP in the functional that is named. It hasn't been checked against measurements."], "members": [{"member": "bare Cu(111)", "note": "Its own record lists a doubt.", "r²SCAN": 5.92}, {"member": "bare Mo(110)", "note": "Its own record lists a doubt.", "r²SCAN": 4.75}, {"member": "bare Ru(0001)", "r²SCAN": 4.75}, {"member": "bare W(110)", "r²SCAN": 2.6}]}, {"quantity": "the potential energy at the step with the greatest force on the projectile, in eV", "methods_and_checks": ["Single points in VASP on structures from one r²SCAN trajectory for each member, counted from the slab at rest and the projectile far away. All the methods share those structures, and what an impact leaves is partly chance, so their agreement doesn't make a jump between members a trend. No such energy has been checked against a measurement."], "members": [{"member": "bare Cu(111)", "note": "Its own record lists a doubt.", "r²SCAN": 2.65, "r²SCAN+rVV10": 2.46, "PBEsol": 2.25, "RPBE": 3.48}, {"member": "bare Mo(110)", "note": "Its own record lists a doubt.", "r²SCAN": 3.47, "r²SCAN+rVV10": 3.29, "PBEsol": 2.85, "RPBE": 4.01}, {"member": "bare Ru(0001)", "r²SCAN": 3.16, "r²SCAN+rVV10": 2.95, "PBEsol": 2.59, "RPBE": 3.85}, {"member": "bare W(110)", "r²SCAN": 4.39, "r²SCAN+rVV10": 4.2, "PBEsol": 3.79, "RPBE": 5.04}], "agreement": {"margin": 0.2, "all methods": {"on_each_member's_sign": {"agree": 4, "disagree": 0}, "on_each_pair's_order": {"agree": 5, "disagree": 0, "too_close_to_tell": 1}}, "r²SCAN+rVV10 against r²SCAN": {"on_each_member's_sign": {"agree": 4, "disagree": 0}, "on_each_pair's_order": {"agree": 6, "disagree": 0}, "mean_difference": -0.192, "mean_absolute_difference_as_percent_of_the_mean_size": 5.6, "mean_absolute_difference_in_changes_between_members_as_percent_of_their_mean_size": 1.6}, "PBEsol against r²SCAN": {"on_each_member's_sign": {"agree": 4, "disagree": 0}, "on_each_pair's_order": {"agree": 6, "disagree": 0}, "mean_difference": -0.547, "mean_absolute_difference_as_percent_of_the_mean_size": 16.0, "mean_absolute_difference_in_changes_between_members_as_percent_of_their_mean_size": 12.5}, "RPBE against r²SCAN": {"on_each_member's_sign": {"agree": 4, "disagree": 0}, "on_each_pair's_order": {"agree": 5, "disagree": 0, "too_close_to_tell": 1}, "mean_difference": 0.677, "mean_absolute_difference_as_percent_of_the_mean_size": 19.8, "mean_absolute_difference_in_changes_between_members_as_percent_of_their_mean_size": 16.5}}}, {"quantity": "the lasting energy of the relaxed slab and of all that left it, in eV", "methods_and_checks": ["Single points in VASP on structures from one r²SCAN trajectory for each member, counted from the slab at rest and the projectile far away. All the methods share those structures, and what an impact leaves is partly chance, so their agreement doesn't make a jump between members a trend. No such energy has been checked against a measurement. The periodic cells are small, which can change what leaves and the damage. Such cells were tested against much larger ones with Ar, on a learned potential. Where either cell lost an atom off its top, both lost as many in about 70%. The counts of broken bonds differed by 28% of their mean. Bonds are judged by distance."], "members": [{"member": "bare Cu(111)", "note": "One k-point couples the damage to its periodic images, so each method's value includes +0.16 eV, by which a shifted 2×2 mesh changes r²SCAN's on the same structures. Its own record lists a doubt.", "r²SCAN": -3.36, "r²SCAN+rVV10": -3.51, "PBEsol": -3.52, "RPBE": -2.84}, {"member": "bare Mo(110)", "note": "It's left out, since something that couldn't get away along the normal was taken out. Its own record lists a doubt."}, {"member": "bare Ru(0001)", "note": "One k-point couples the damage to its periodic images, so each method's value includes +0.04 eV, by which a shifted 2×2 mesh changes r²SCAN's on the same structures.", "r²SCAN": -3.89, "r²SCAN+rVV10": -4.09, "PBEsol": -4.18, "RPBE": -3.33}, {"member": "bare W(110)", "note": "No bond is left broken or new."}], "agreement": {"margin": 0.3, "all methods": {"on_each_member's_sign": {"agree": 2, "disagree": 0}, "on_each_pair's_order": {"agree": 1, "disagree": 0}}, "r²SCAN+rVV10 against r²SCAN": {"on_each_member's_sign": {"agree": 2, "disagree": 0}, "on_each_pair's_order": {"agree": 1, "disagree": 0}, "mean_difference": -0.175, "mean_absolute_difference_as_percent_of_the_mean_size": 4.8, "mean_absolute_difference_in_changes_between_members_as_percent_of_their_mean_size": 9.4}, "PBEsol against r²SCAN": {"on_each_member's_sign": {"agree": 2, "disagree": 0}, "on_each_pair's_order": {"agree": 1, "disagree": 0}, "mean_difference": -0.225, "mean_absolute_difference_as_percent_of_the_mean_size": 6.2, "mean_absolute_difference_in_changes_between_members_as_percent_of_their_mean_size": 24.5}, "RPBE against r²SCAN": {"on_each_member's_sign": {"agree": 2, "disagree": 0}, "on_each_pair's_order": {"agree": 1, "disagree": 0}, "mean_difference": 0.54, "mean_absolute_difference_as_percent_of_the_mean_size": 14.9, "mean_absolute_difference_in_changes_between_members_as_percent_of_their_mean_size": 7.5}}}]}